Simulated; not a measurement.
{"film": "amorphous In–Ga–Zn oxide (In:Ga:Zn = 3:1:1)", "defect": "one F in place of an O", "series": "F atoms in place of O in amorphous In–Ga–Zn oxide (In:Ga:Zn = 3:1:1), from site to site", "method": "Plane-wave PAW DFT in our DFT code, at the one k-point (¼, ¼, ¼) and at the film's own fixed lattice. r²SCAN found the structures, with the middle of a smooth cutoff at 330 eV in the searches and then at 540 eV. HSE06, DD-PBE0 and HISS are single points at those structures, at 510 eV. DD-PBE0 has 1/ε∞ = 0.26 of exact exchange, by the film's calculated ε∞, and HISS is a double range-separated hybrid. An even number of electrons was relaxed without spin, and then tested for a lower magnetic state in r²SCAN, but not in the hybrids. \"HSE06, relaxed\" is no single point, but has each structure converged again in HSE06. At each charge DFT relaxed starting structures about the site. Where a first round of those gave a form of the wanted sort, with an even number of electrons, a learned potential proposed more. The lowest form of that sort was taken, which needn't be the lowest in the cell. Where hops were searched, it then settled, step by step, into any lower minimum that it reaches with its charge kept, either over less than 0.2 eV or, if that minimum is no hop away, by a way no higher than its lowest hop. The film wasn't annealed about it. At +1 it's the ion F⁻ at the chosen O's site, or within 2.5 Å of it. At −1, r²SCAN searched for a form that traps two further electrons on metals, of which one lies within 4.2 Å of that site or of the ion. Where there is none, or the level (+1/−1) lies over the conduction edge, it's a shallow donor as far as this search shows, and any such trap is at most metastable. Its starts had the ion at or beside its site, so that form and level are for an ion that has had no time to diffuse away. Parting into a neutral vacancy and a distant ion is often lower, and is estimated apart, where both were calculated. That adds the vacancy's formation energy to that of the added ion that is its cell's lowest in r²SCAN, with no interaction or barrier. Charge 0 wasn't searched, since all three traps of one electron that we tested gave it to the band in a larger cell. A hop moves the defect by over 1.5 Å, or changes which anions are bonded to each other. It keeps its charge all the way, and in r²SCAN has a barrier back of at least 0.15 eV. Ways on which the charge leaves for a band weren't aimed at, and don't count. A move of under 2.5 Å counts only if the ion both loses a metal and gains one. Changing places with an O was hardly searched. A hop may only cross the void that it's in, and leaving that can take several times as much, so the lowest doesn't show how mobile it is. Its hops were aimed at places between the film's atoms. Most leave its own site vacant, though an O may move in. Those by way of a second vacancy, which may be far lower, weren't searched. A hop's barrier is r²SCAN's highest saddle over the start, with no zero-point energy or correction for images. Where it has several, those within 0.1 eV of that one were tested too, and some lower ones, as where its prefactor is large. Its rate adds the waiting time over any of them that lengthens the wait by a quarter or more in some method. An untested one may still be the slowest. A rate is along that one way, and counts no time in any minimum but the start. A hop's end may fall further. A single hop may be undone, so these aren't the activation energies of diffusion. Climbing-image nudged elastic bands (NEBs) ran towards the likeliest neighbouring minima. A saddle was sought at each hump, and any that converged was relaxed down both sides, until saddles, or NEBs with no hump, joined the two ends, or a few rounds had run. The lowest hops found are given, with each sort of end in turn. Rates are from harmonic transition-state theory with quantum modes and no thermal expansion, times Skodje and Truhlar's tunnelling factor for a parabolic barrier. A prefactor is one saddle's rate divided by exp(−barrier/kT), so it includes the zero-point energy, which the barrier leaves out. Every method's rate has r²SCAN's prefactor, in which any other mode within 15 cm⁻¹ of zero counts as 15. The modes are the whole cell's, at the lower cutoff. Structures and charges are r²SCAN's. A way that was still unjoined after a few rounds of NEBs was dropped, unless those put it under every joined hop, in which case more were run. In, Ga and Zn count as bonded to O, F or N within 2.65, 2.35 and 2.5 Å, and to Cl within 0.35 more. Two anions are bonded within 2.1 Å, or 2.3 with Cl. A metal's count of O leaves out an added O₂. Its bond to O is broken or made if it passes that length by 0.15 Å on both sides.", "film's_making": "The film is modelled by 8 cubic, periodic and stoichiometric cells of 168 atoms, with no surface and no hydrogen of their own. A learned potential cooled each from a melt, at 10 K/ps from 1,900 to 700 K, at no pressure. r²SCAN relaxed the cells to zero pressure, though a cube keeps a shear stress of about 1 GPa, and aged them: it put a vacancy (neutral, and +2) or a proton at each O, or a hydride beside each metal atom, relaxed, undid that and relaxed again, and kept any form that was over 0.04 eV lower with no O–O or metal–metal bond. A wider search can still find lower ones. A sputtered or ALD film isn't made so, and its structure may differ.", "known_errors": "At 14 sites of seven such defects in two compositions, r²SCAN's search was repeated with about twice the starts and paths. Two, of F and Cl in an O's place, found lower starts and hadn't ended. Of the others' 14 lowest barriers, eight stayed within 0.05 eV, and six fell, by 3 to 23%, so a lower hop is often missed. Converged again in cells four times as large, in r²SCAN at the lower cutoff, 13 barriers moved by 0.06 eV (root mean square; 4% of their mean), and one of them by about 20%. Another, which moves 26 atoms, didn't converge there. At the same structures, 94 r²SCAN barriers, none of them O₂'s, differed in VASP by 0.05 eV (root mean square; 4% of their mean), and the oxide ion's by 9%. Against the RPA at the same structures, 131 barriers of F, Cl, N₂ and the oxide ion differed by 8% in r²SCAN, 4% in HSE06, 5% in DD-PBE0 and 14% in HISS (root mean squares, over their mean of 1.3 eV). These defects' prefactors weren't tested, and nor was the harmonic approximation.", "lab_check": "We know of no measured barrier or rate that is surely this defect's, so these values are unchecked.", "cell": {"atoms": "In42 Ga14 Zn14 O98", "side_Å": 13.0, "film's_density_g/cm³": 6.27}, "site": "cell 3, site 118 (In2Zn2), an O that was chosen at random, apart from its cell's others, though its defect then led to a lower form of the cell", "charges": [{"charge": "+1", "start": {"it_is": "a fluoride ion", "its_anions": [{"atom": "F", "its_metals_(and_how_many_O_each_has)": "Zn at 2.05 Å (4 O), In at 2.15 Å (4 O)", "Bader_charge_e": -0.8}]}, "search": "18 relaxations at neighbouring places, 11 NEBs and 9 saddles, some of which may be the same", "hops": [{"hop": "F moves to another place", "its_move_Å": 4.49, "its_metals": {"kept": "In", "lost": "Zn", "gained": "InGa"}, "from_its_site_at_the_start_and_the_end_Å": [0.2, 4.5], "an_O_ends_within_1_Å_of_where_it_was": false, "saddles_on_the_way": 1, "film's_change": {"furthest_move": "F by 4.49 Å", "move_over_0.5_Å": "1 F and 1 O", "bonds_broken": "1 In–O", "bonds_made": "1 In–O"}, "saddle": {"its_unstable_mode_moves_most": "F", "its_anions": [{"atom": "F", "its_metals_(and_how_many_O_each_has)": "In at 2.06 Å (4 O), Zn at 2.14 Å (4 O)", "Bader_charge_e": -0.8}], "atoms_within_3.5_Å_of_the_moving_F_xyz": "F 0.00 0.00 0.00; In -0.08 1.55 -1.35; Zn 1.36 -0.82 1.43; O -0.09 0.08 2.45; O 0.06 -0.10 -2.51; Ga -1.42 -1.01 1.87; O 1.87 -1.80 -0.37; Ga 0.96 -1.60 -1.97; O 0.26 2.78 0.44; O -0.83 -2.54 1.01; O -2.07 2.11 -1.24; O -2.99 -0.51 1.09; In -0.61 2.10 2.52", "imaginary_wavenumber_cm⁻¹": 70}, "end": {"it_is": "a fluoride ion", "its_anions": [{"atom": "F", "its_metals_(and_how_many_O_each_has)": "Ga at 2.19 Å (4 O), In at 2.21 Å (4 O), In at 2.30 Å (6 O)", "Bader_charge_e": -0.8}]}, "end_over_the_start_eV": {"r²SCAN": 1.49, "HSE06": 1.47, "DD-PBE0": 1.47, "HISS": 1.48, "HSE06, relaxed": 1.49}, "barrier_eV": {"r²SCAN": 2.22, "HSE06": 2.2, "DD-PBE0": 2.2, "HISS": 2.2}, "barrier's_range_across_methods": {"eV": 0.02, "percent_of_their_mean": 1}, "repeats": [{"method": "Exact exchange with RPA correlation in our DFT code, on r²SCAN's orbitals, with a screening cutoff of 200 eV and at the same k-point and structures. The program warns of so coarse a mesh, but in one InGaZnO₄ cell a 2×2×2 one moved a level and two barriers of vacancies or H by under 0.01 eV (about 1% of a barrier).", "barrier_eV": 2.23}], "zero-point_change_eV": 0.03, "rates": {"100 °C": {"prefactor_THz": 3.7, "log10_of_the_rate_per_second": {"r²SCAN": -17.3, "HSE06": -17.2, "DD-PBE0": -17.1, "HISS": -17.2}, "range_in_decades": 0.2}, "250 °C": {"prefactor_THz": 4.5, "log10_of_the_rate_per_second": {"r²SCAN": -8.7, "HSE06": -8.6, "DD-PBE0": -8.5, "HISS": -8.6}, "range_in_decades": 0.1}, "400 °C": {"prefactor_THz": 4.9, "log10_of_the_rate_per_second": {"r²SCAN": -3.9, "HSE06": -3.8, "DD-PBE0": -3.8, "HISS": -3.8}, "range_in_decades": 0.1}}, "notes": ["At the saddle, relaxing in HSE06 led to another structure, with a move of 0.6 Å, so that has no value."]}], "barriers_of_the_other_hops_that_were_found,_in_r²SCAN_at_the_lower_cutoff_eV": [2.72, 2.83, 3.5]}], "note_on_the_runs": "A run of rough relaxations has up to four, with the time of all and the steps of the longest.", "run_times": ["rough r²SCAN relaxations of a search, in our DFT code, 20 runs (168 atoms): 454 to 1,604 s each on 4 vCPUs (AMD EPYC, Intel Xeon).", "rough r²SCAN bands, with their saddles and descents, in our DFT code, 37 runs (168 atoms): 187 to 5,503 s each on 4 vCPUs (AMD EPYC, Intel Xeon).", "r²SCAN saddle search and single point, in our DFT code (168 atoms): 222 s on 8 vCPUs (AMD EPYC).", "single points in HSE06, DD-PBE0, HISS, with the search for lower states, in our DFT code, 2 runs (168 atoms): 47 to 61 s each on one H100.", "HSE06 saddle search and single point, in our DFT code (168 atoms): 56 s on one H100.", "r²SCAN relaxation and single point, in our DFT code (168 atoms): 203 s on 8 vCPUs (AMD EPYC).", "HSE06 relaxation and single point, in our DFT code (168 atoms): 23 s on one H100.", "the whole cell's rough r²SCAN force constants, by finite differences, in our DFT code, 2 runs (168 atoms): 216 to 221 s each on one H100.", "single point with r²SCAN, then the RPA, in our DFT code, 2 runs (168 atoms): 98 to 106 s each on one H100."]}